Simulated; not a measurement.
{"formula": "Fr2PdO2", "space_group": "Immm", "property": "orbital make-up of the electronic states", "method": {"name": "r²SCAN, with Löwdin's projections of the states", "program": "our DFT code", "known_error": "In our tests on 61 crystals, our DFT code and VASP agreed within 0.05 eV on a centre and 1 point on a share nine times in ten, but another choice of orbitals often changes a share by 10 to 60% of itself, and typically moves a centre by 0.1 eV, or by 0.3 for an early metal's d and 0.7 for a metal's p."}, "notes": ["Our DFT code projects the states on free atoms' orbitals, made orthogonal by Löwdin's method, and our own script averages over energy, so counts and shares are approximate.", "A shell's centre is the mean energy of the middle 80% of its filled states, over all its element's atoms, and its marks are the means around their 10% and 90% points. Its count includes its share of the bonds, so a formally empty shell has one too.", "What a shell has below the lowest energy that is counted, as in the 2s bands of N, O and F, is left out, so its count can be short.", "Energies are from the valence-band top, and states are counted down to −12 eV. A shell may have gaps between its marks, so its centre is a mean and needn't be a level. Weight in a distant band can pull a mark far out, and the centre too.", "The shares of the highest filled and the lowest empty state are means over any states that are degenerate with them. Those within 0.3 eV can differ, since a flatter band nearby can outweigh that state.", "The rest of the states lies in shells that aren't named, such as most elements' outer s, or in no orbital, as between the atoms. Most metals' empty p shells aren't projected on, so their neighbours' counts and shares take in part of that weight.", "The values leave out spin–orbit coupling.", "The remaining notes are on the crystal's structure and ground state.", "Nearly all the compounds of Fr from which the hull is built are copies of like elements' compounds, so a missing competing phase is likelier than usual."], "caution": "The crystal's structure or ground state is in some doubt; see the notes after the results.", "structure": {"cell": {"a": 3.398, "b": 6.462, "c": 9.905}, "sites": [["Fr", "4i", 0, 0, 0.319], ["Pd", "2b", 0, 0.5, 0.5], ["O", "4g", 0, 0.1991, 0]], "relaxed_in": "r²SCAN", "starting_structure": "a guess, made by putting other elements into another crystal's structure, with its cell estimated from like compounds, by learned potentials and a fit to DFT's volumes"}, "values": {"filled_shells": {"Pd 4d": {"electrons_per_atom": 8.7, "centre_eV": -2.3, "lower_mark_eV": -4.5, "upper_mark_eV": -0.6}, "O 2p": {"electrons_per_atom": 5.1, "centre_eV": -2.57, "lower_mark_eV": -4.7, "upper_mark_eV": -0.7}}, "shares_within_0.3_eV_of_the_valence_band_top_percent": {"O 2p": 51, "Pd 4d": 44, "the rest": 5}, "shares_within_0.3_eV_of_the_conduction_band_bottom_percent": {"Pd 4d": 48, "O 2p": 39, "the rest": 13}, "shares_of_the_highest_filled_state_percent": {"O 2p": 53, "Pd 4d": 43, "the rest": 4}, "shares_of_the_lowest_empty_state_percent": {"Pd 4d": 49, "O 2p": 34, "the rest": 17}}, "ground_state": {"method": "r²SCAN", "program": "our DFT code", "energy_above_hull_meV_per_atom": 113, "magnetic_order": "none"}, "notes_on_the_results": {"notes": ["The remaining notes are on the crystal's structure and ground state.", "In our tests on compounds of Rh, Ir, Pd, Pt or Au with oxygen or a halogen, so narrow a gap in r²SCAN was typically 45 to 65% narrower than HSE06's, which may itself be too wide."]}, "run_times": {"this_property": ["Our DFT code, r²SCAN single point with density of states (5 atoms, 10×10×10 k-mesh, 18×18×18 k-mesh for the density of states): 30 s on 16 vCPUs (Intel Xeon)."]}}